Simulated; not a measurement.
{"title": "A metal's adatom takes a ligand from the terrace and desorbs (the metal and its face: Pd on Pd(111); the element that it takes: F; the atoms of that element that it already has: 1; its other ligands, which are O atoms: 0; the atoms of that element on the cell's terrace: 9)", "sort": "a metal's adatom takes a ligand from the terrace and desorbs", "series": [{"series": "A metal's adatom takes a ligand from the terrace and desorbs (the element that it takes: F; the atoms of that element that it already has: 1; its other ligands, which are O atoms: 0; the atoms of that element on the cell's terrace: 9)", "what_changes": "the metal and its face", "here": "Pd on Pd(111)"}, {"series": "A metal's adatom takes a ligand from the terrace and desorbs (the metal and its face: Pd on Pd(111); the element that it takes: F; the atoms of that element that it already has: 1; its other ligands, which are O atoms: 0)", "what_changes": "the atoms of that element on the cell's terrace", "here": 9}], "method": "The structures were to be converged with r²SCAN+rVV10 on a slab, in the DFT code, after any search for them with a learned potential.", "no_result": "The step wasn't searched, since each of the site's lowest forms in a learned potential lost or gained a ligand, or rearranged otherwise, as DFT relaxed it.", "run_times": ["search for an adatom's site with the learned potential PET-MAD and D3(BJ), 2 runs (75 atoms): 496 to 1,048 s each on 16 vCPUs (AMD EPYC, Intel Xeon).", "r²SCAN+rVV10 relaxation, with the learned potential PET-MAD choosing the steps (75 atoms): 1,919 s on 16 vCPUs (Intel Xeon).", "r²SCAN+rVV10 single point, with a search for lower electronic states (75 atoms): 548 s on 16 vCPUs (AMD EPYC).", "r²SCAN+rVV10 relaxations of a molecule in the DFT code, from several shapes and spins (3 atoms): 2,294 s on 8 vCPUs (Intel Xeon)."]}